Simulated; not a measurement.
{"subject": "Segregation of F to the Σ7 (321)[-111] symmetric tilt boundary of Ir (fcc)", "series": ["Guests at the Σ7 (321)[-111] symmetric tilt boundary of Ir (fcc), in which the guest changes", "F at the grain boundaries of Ir (fcc), in which the boundary changes", "F at the Σ7 (321)[-111] symmetric tilt boundary of fcc metals, in which the host changes"], "method": "Plane-wave PAW r²SCAN, at a cutoff of 570 eV, with no spin–orbit coupling, zero-point energy or entropy. The periodic cell has 144 sites and one guest for every 0.83 nm² of the boundary, 8.6 Å from its images. Its size is fixed, and its second boundary, whose atoms are held, is 12.6 Å away. The learned potential PET-MAD proposed forms at the boundary from 62 starts. r²SCAN relaxed 8 of those forms, mostly the likeliest to be lowest. The perfect crystal, in a cell of 108 sites, was searched likewise. The starts had the guest both on sites and in holes, and an atom that it replaces goes to the perfect crystal. A guest beside a vacancy wasn't tried, and a large one may lie lower there. Relaxations ran to 0.015 eV/Å, looser than the program's default, on 5 k-points with a Gaussian smearing of 0.25 eV. Each energy is a single point on 29 k-points, at a smearing of 0.15 eV, with a search for lower electronic states, extrapolated to no smearing. In those the program solves a few k-points and interpolates to the rest, which isn't its default, and the search's trials take a coarser mesh. The other cells' meshes are about as dense. The other methods are such single points on r²SCAN's lowest structures, scaled to their own volume of Ir: PBEsol (510 eV, lengths × 0.9959) and RPBE (510 eV, lengths × 1.011). Neighbours are an element's atoms up to 1.25 times as far as its nearest. A segregation energy is a form's energy less that of the guest's lowest form in the perfect crystal, so a negative one means that the boundary binds it. Whether the guest would dissolve or precipitate isn't tested.", "known_errors": "In our tests on 14 cases in metals, twice the area moved the lowest segregation energy by 0.04 eV on average (6% of the mean size, and at most 0.20 eV), and the change in the work of separation by 0.05 eV on average (5% of the mean size, and at most 0.39 eV). Harder searches on other potentials found a form over 0.05 eV lower, in the bulk or at the boundary, in none of 40 random cases, and on the faces in 1 of 40.", "lab_check": "This sort missed its lab check, of segregation energies in metals. Differences between guests' enthalpies in one metal were off by 0.43 eV, or 139% of their measured size. The median of three of our higher-energy boundaries stood for a polycrystal. Ours is the lowest site's energy at 0 K, while a measurement is made hot, and averages over many sites.", "clean_boundary": {"method": "r²SCAN", "crystal": "fcc", "sigma": 7, "disorientation_deg": 38.21, "energy_J_m2": 1.521, "excess_volume_A": 0.28, "work_of_separation_J_m2": 4.77, "roomiest_hole_radius_A": 2.17, "roomiest_hole_radius_in_the_bulk_A": 1.92, "repeat_in_coincidence_cells": 1, "found_by": "A search of 1,725 trials on interatomic potentials, ranked by the learned PET-MAD, varied the grains' slide, the boundary's number of atoms and its repeat, at the crystal's composition. r²SCAN relaxed the lowest candidates, and this is the lowest of those that ended soundly, or the simplest that ties with it."}, "in_the_perfect_crystal": [{"form": "in place of Ir", "r²SCAN": {"site_without_the_guest": {"neighbours": "12 Ir at a mean 2.72 Å", "Voronoi_volume_A3": 14.2}, "guest_off_that_site_A": 0.55, "guest_to_neighbours_A": {"Ir": [2.35, 2.35, 2.35, 2.79, 2.79, 2.79, 2.79, 2.79, 2.79]}, "guest_Voronoi_volume_A3": 14.2, "largest_move_of_the_host_A": 0.06, "guest_Bader_charge_e": -0.66}}], "at_the_boundary": [{"form": "in place of Ir, 0.9 Å from the plane (the roomiest site)", "such_places_per_nm2": 7.23, "r²SCAN": {"site_without_the_guest": {"neighbours": "10 Ir at a mean 2.72 Å", "Voronoi_volume_A3": 15.6}, "guest_off_that_site_A": 0.55, "guest_to_neighbours_A": {"Ir": [2.17, 2.26, 2.55]}, "guest_Voronoi_volume_A3": 15.6, "largest_move_of_the_host_A": 0.2, "guest_Bader_charge_e": -0.67, "segregation_energy_eV": -1.66}}, {"form": "in place of Ir, 0.6 Å from the plane", "such_places_per_nm2": 7.23, "r²SCAN": {"site_without_the_guest": {"neighbours": "11 Ir at a mean 2.73 Å", "Voronoi_volume_A3": 15.2}, "guest_off_that_site_A": 0.88, "guest_to_neighbours_A": {"Ir": [2.17, 2.19, 2.67]}, "guest_Voronoi_volume_A3": 16.0, "largest_move_of_the_host_A": 0.27, "guest_Bader_charge_e": -0.67, "segregation_energy_eV": -1.53}}, {"form": "in place of Ir, 1.8 Å from the plane", "such_places_per_nm2": 7.23, "r²SCAN": {"site_without_the_guest": {"neighbours": "11 Ir at a mean 2.70 Å", "Voronoi_volume_A3": 14.7}, "guest_off_that_site_A": 0.9, "guest_to_neighbours_A": {"Ir": [2.12, 2.22, 2.45]}, "guest_Voronoi_volume_A3": 14.9, "largest_move_of_the_host_A": 0.08, "guest_Bader_charge_e": -0.66, "segregation_energy_eV": -1.34}}, {"form": "in place of Ir, 0.6 Å from the plane", "such_places_per_nm2": 7.23, "r²SCAN": {"site_without_the_guest": {"neighbours": "9 Ir at a mean 2.62 Å", "Voronoi_volume_A3": 14.7}, "guest_off_that_site_A": 0.84, "guest_to_neighbours_A": {"Ir": [2.12, 2.18, 2.26]}, "guest_Voronoi_volume_A3": 14.7, "largest_move_of_the_host_A": 0.3, "guest_Bader_charge_e": -0.67, "segregation_energy_eV": -1.3}}, {"form": "in place of Ir, 1.2 Å from the plane", "such_places_per_nm2": 7.23, "r²SCAN": {"site_without_the_guest": {"neighbours": "12 Ir at a mean 2.78 Å", "Voronoi_volume_A3": 15.1}, "guest_off_that_site_A": 0.85, "guest_to_neighbours_A": {"Ir": [2.12, 2.25, 2.57, 2.62]}, "guest_Voronoi_volume_A3": 15.4, "largest_move_of_the_host_A": 0.09, "guest_Bader_charge_e": -0.65, "segregation_energy_eV": -1.17}}, {"form": "in place of Ir, 2.6 Å from the plane", "such_places_per_nm2": 7.23, "r²SCAN": {"site_without_the_guest": {"neighbours": "12 Ir at a mean 2.73 Å", "Voronoi_volume_A3": 14.4}, "guest_off_that_site_A": 0.93, "guest_to_neighbours_A": {"Ir": [2.14, 2.23, 2.34]}, "guest_Voronoi_volume_A3": 14.6, "largest_move_of_the_host_A": 0.26, "guest_Bader_charge_e": -0.66, "segregation_energy_eV": -0.86}}, {"form": "in place of Ir, 3.0 Å from the plane (the tightest site)", "such_places_per_nm2": 7.23, "r²SCAN": {"site_without_the_guest": {"neighbours": "12 Ir at a mean 2.70 Å", "Voronoi_volume_A3": 14.0}, "guest_off_that_site_A": 0.8, "guest_to_neighbours_A": {"Ir": [2.17, 2.19, 2.41, 2.63]}, "guest_Voronoi_volume_A3": 14.0, "largest_move_of_the_host_A": 0.24, "guest_Bader_charge_e": -0.66, "segregation_energy_eV": -0.11}}], "lowest_form": {"segregation_energy_eV": {"r²SCAN": -1.66, "PBEsol": -1.64, "RPBE": -1.54}, "agreement": "The methods agree on the sign. In r²SCAN, PBEsol and RPBE the boundary binds the guest. They span 0.12 eV, or 7% of the largest."}, "cohesion": {"method": "The cell is parted at the weakest cut that was found for the clean boundary (others may be as weak) by 13 Å of vacuum, with a dipole correction, and relaxed. The change in the work of separation is the guest's energy on the faces less that in its lowest form at the boundary (Rice and Wang's measure), so a positive one strengthens it and a negative one embrittles it. This is ideal brittle parting, with no plasticity, and it matters only as far as the guest gathers there. r²SCAN relaxed 5 of the potential's forms on the faces. Some places that would also draw an added Ir atom out of the perfect crystal aren't counted for an added guest.", "lab_check": "This sort passed its lab check, of the sign of a guest's effect on cohesion in metals. Most of those measurements are loose, and the size of the change is unchecked.", "with_the_guest_in_its_lowest_form_on_or_just_under_either_face": {"form": "added, 1.9 Å beyond the outermost plane of a face", "r²SCAN": {"guest_to_neighbours_A": {"Ir": [1.89]}, "largest_move_of_the_host_A": 0.1, "guest_Bader_charge_e": -0.57, "change_in_work_function_eV": 0.57, "segregation_energy_eV": -5.21}, "change_in_work_of_separation_eV_per_guest": {"r²SCAN": -3.55, "PBEsol": -3.77, "RPBE": -3.7}, "at_this_coverage": {"r²SCAN": {"J_m2": -0.69, "percent_of_the_clean_work": -14.4}}, "agreement": "The methods agree on the sign. In r²SCAN, PBEsol and RPBE it lowers the work of separation of the boundary. They span 0.22 eV, or 6% of the largest."}, "with_the_guest_left_where_that_cut_finds_it": {"form": "1.8 Å beyond the outermost plane of a face, with one Ir site left empty 3.3 Å away", "r²SCAN": {"site_without_the_guest": {"neighbours": "8 Ir at a mean 2.67 Å"}, "guest_off_that_site_A": 3.31, "guest_to_neighbours_A": {"Ir": [1.88]}, "largest_move_of_the_host_A": 0.13, "guest_Bader_charge_e": -0.57, "change_in_work_function_eV": 0.41, "segregation_energy_eV": -4.19}, "change_in_work_of_separation_eV_per_guest": {"r²SCAN": -2.53, "PBEsol": -2.64, "RPBE": -2.8}, "at_this_coverage": {"r²SCAN": {"J_m2": -0.49, "percent_of_the_clean_work": -10.2}}, "agreement": "The methods agree on the sign. In r²SCAN, PBEsol and RPBE it lowers the work of this parting, which isn't the easiest. They span 0.27 eV, or 10% of the largest."}}, "structure": {"about": "The lowest form at the boundary, relaxed in r²SCAN, in Å, from the guest outwards. The boundary is normal to z.", "cell": [[8.88, -4.153, 0.0], [2.22, 8.306, 0.0], [0.0, 0.0, 25.233]], "atoms": "F 0.00 0.00 0.00; Ir 1.07 1.70 0.83; Ir 0.09 -2.25 -0.17; Ir -1.14 -1.26 1.91; Ir -2.09 1.79 -0.17; Ir 2.29 -1.12 -1.07; Ir 0.01 -1.42 -2.59; Ir -1.14 1.45 2.34; Ir 1.07 -0.02 2.85; Ir -2.23 0.05 -2.12; Ir 2.26 1.51 -1.59; Ir 0.01 3.09 -1.05; Ir 0.02 1.22 -3.08; Ir 3.18 0.13 1.25; Ir -3.41 0.16 1.27; Ir -2.16 -2.58 -1.57; Ir 1.11 -2.69 2.31; Ir -3.29 -2.37 0.90; Ir 2.21 -0.26 -3.61; Ir 3.38 -2.39 0.90; Ir -2.19 2.70 -2.60; Ir 1.07 2.65 3.33; Ir -1.23 -4.04 1.21; Ir -1.15 -0.31 4.39; Ir 2.06 -4.03 -0.47; Ir -0.01 -4.10 -2.07; Ir -4.43 -1.07 -1.02; Ir 3.28 2.98 1.77; Ir 2.23 -2.93 -3.09; Ir -3.33 3.01 1.77; Ir 4.50 1.78 -0.16; Ir -4.40 1.53 -1.56; Ir -2.36 4.28 -0.50; Ir 4.45 0.04 -2.12; Ir 3.30 -1.49 3.34; Ir -3.36 -1.50 3.35; Ir -2.21 -1.73 -4.13; Ir -1.13 -2.99 3.87; Ir -1.12 4.12 2.81; Ir 0.00 -0.54 -5.17; Ir 3.31 1.18 3.84; Ir -3.36 1.18 3.85; Ir -2.22 0.93 -4.67; Ir 2.22 2.42 -4.11; Ir 1.09 -1.79 4.88; Ir 0.00 3.90 -3.62; Ir -1.14 2.36 4.89; Ir 1.08 0.89 5.42; Ir 0.00 -3.23 -4.66; Ir -4.44 -0.26 -3.62; Ir 3.28 -4.18 2.83; Ir 0.01 2.12 -5.65; Ir 4.45 -1.75 -4.13; Ir 1.08 -4.47 4.36; Ir 2.23 -2.04 -5.65; Ir 4.44 0.93 -4.67; Ir 2.25 -5.58 -2.59; Ir -2.20 5.39 -3.09; Ir 2.21 0.62 -6.20; Ir -2.22 3.61 -5.17; Ir -3.36 3.84 4.35; Ir 3.30 -0.59 5.92; Ir -3.36 -0.59 5.92; Ir -1.12 -2.08 6.42; Ir -3.33 5.62 2.32; Ir 1.08 3.55 5.90; Ir -1.14 0.58 6.96; Ir -2.22 -0.87 -6.69; Ir 3.30 -3.27 5.41; Ir 2.23 -4.70 -5.17; Ir -4.43 -2.04 -5.66; Ir -1.14 5.03 5.41; Ir -2.23 -3.53 -6.21; Ir 3.31 2.07 6.41; Ir -3.35 2.08 6.41; Ir 0.00 -2.35 -7.19; Ir 1.09 -0.91 7.44; Ir -4.45 0.62 -6.21; Ir -0.01 0.32 -7.73; Ir -2.22 1.80 -7.20; Ir 2.22 3.29 -6.67; Ir 1.08 -3.58 6.95; Ir 4.44 -0.87 -6.69; Ir -1.13 3.24 7.44; Ir 1.09 1.76 7.96; Ir 3.30 -5.95 4.87; Ir 2.21 -1.16 -8.24; Ir 4.44 1.80 -7.20; Ir -0.01 2.99 -8.23; Ir 2.21 -3.83 -7.73; Ir 3.31 -2.38 7.94; Ir -3.35 -2.38 7.95; Ir -3.36 4.73 6.95; Ir 3.31 0.29 8.48; Ir -3.35 0.30 8.48; Ir -1.13 -1.19 8.99; Ir 2.20 1.50 -8.76; Ir -2.23 4.47 -7.73; Ir -1.13 -3.86 8.48; Ir -2.24 -2.66 -8.77; Ir -4.44 -1.16 -8.24; Ir -2.24 0.01 -9.26; Ir 3.31 -5.06 7.44; Ir -1.14 1.48 9.52; Ir -0.01 -1.47 -9.76; Ir 1.08 -2.68 9.52; Ir -4.46 1.50 -8.77; Ir 3.31 2.97 8.99; Ir -3.35 2.97 8.99; Ir 1.08 -0.01 10.02; Ir -0.02 -4.14 -9.26; Ir 4.42 0.01 -9.26; Ir -0.04 1.20 -10.28; Ir -2.23 2.69 -9.77; Ir -1.14 4.15 10.01; Ir 1.10 2.67 10.52; Ir 2.18 -2.96 -10.28; Ir 2.19 -0.35 -10.84; Ir 3.32 -1.48 10.52; Ir -3.34 -1.48 10.52; Ir 3.30 -4.16 10.02; Ir -1.15 -2.96 11.03; Ir -0.03 3.80 -10.84; Ir 2.21 -5.62 -9.77; Ir -3.36 5.63 9.52; Ir 3.29 1.20 11.03; Ir -3.37 1.20 11.03; Ir -1.14 -0.35 11.59; Ir -2.12 -1.61 -11.35; Ir -4.47 -0.35 -10.84; Ir -2.26 5.35 -10.28; Ir 2.32 2.55 -11.35; Ir -2.29 0.91 -11.70; Ir -0.07 -3.25 -11.70; Ir 1.21 -1.61 12.11; Ir 4.54 -1.61 -11.35; Ir -1.01 2.55 12.11; Ir 1.08 -4.51 11.59; Ir 4.37 0.91 -11.70; Ir 1.04 0.91 12.46; Ir -3.36 3.80 11.59; Ir 3.26 -3.25 12.46; Ir -1.18 5.06 12.46; Ir 3.43 -5.76 12.11"}, "run_times": ["relaxations with the learned potential PET-MAD, which propose the guest's sites, 4 runs (108 to 144 atoms): 100 to 505 s each on 16 vCPUs (AMD EPYC, Intel Xeon).", "r²SCAN relaxation, 5 runs (108 to 109 atoms): 135 to 604 s each on 8 vCPUs (AMD EPYC).", "r²SCAN single point, with a search for lower electronic states, in the DFT code, 2 runs (108 to 144 atoms): 302 to 1,833 s each on 16 vCPUs (AMD EPYC).", "r²SCAN single point, with a search for lower electronic states, in the DFT code, 2 runs (108 to 145 atoms): 50 to 116 s each on one H100.", "PBEsol stresses of the perfect crystal, for its lattice, in the DFT code (1 atoms): 5 s on 16 vCPUs (AMD EPYC).", "PBEsol single point, with a search for lower electronic states, in the DFT code, 6 runs (108 to 144 atoms): 22 to 49 s each on one H200.", "RPBE stresses of the perfect crystal, for its lattice, in the DFT code (1 atoms): 5 s on 16 vCPUs (AMD EPYC).", "RPBE single point, with a search for lower electronic states, in the DFT code, 5 runs (108 to 144 atoms): 25 to 47 s each on one H200.", "RPBE single point, with a search for lower electronic states, in the DFT code, 2 runs (108 to 145 atoms): 30 to 50 s each on one H100.", "r²SCAN relaxation, 12 runs (144 to 145 atoms): 356 to 763 s each on 16 vCPUs (AMD EPYC, Intel Xeon).", "r²SCAN relaxation, 3 runs (144 atoms): 15 to 23 s each on one H200.", "r²SCAN single point, with a search for lower electronic states, in the DFT code, 9 runs (144 atoms): 58 to 102 s each on one H200.", "r²SCAN relaxation, 2 runs (144 to 145 atoms): 21 s each on one H100.", "PBEsol single point, with a search for lower electronic states, in the DFT code (145 atoms): 48 s on one H100."]}